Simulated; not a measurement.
{"formula": "Y8Bi3Sb3", "space_group": "C2", "property": "Bader charges", "method": {"name": "r²SCAN+rVV10, with Bader's analysis of the density", "program": "our DFT code", "known_error": "In our tests on over 100 crystals, our DFT code's and VASP's mean charges of an element differed by 0.01 e in the median, and by about 0.3 e at most, in perchlorates, where our DFT code's match a calculation with all the electrons."}, "notes": ["A Bader charge is not an oxidation state: in a salt it's usually smaller, and in an alloy it also counts how the atoms share the space.", "Our own script averages the atoms' charges, and gives any maximum of the density on a bond between two like atoms of a non-metal or metalloid to those atoms.", "Electrons between the atoms, as in an electride, count as an atom's unless the density has a maximum there.", "The values leave out spin–orbit coupling.", "The remaining notes are on the crystal's structure and ground state.", "r²SCAN+rVV10 can give a metal moments that are too large, or that the real one lacks, and can choose the wrong order."], "values": {"mean_charges_e": {"Y": 1.46, "Bi": -1.89, "Sb": -2.01}, "mean_basin_volumes_Å3": {"Y": 18.5, "Bi": 42.3, "Sb": 41.3}}, "structure": {"cell": {"a": 13.116, "b": 9.271, "c": 9.261, "beta": 134.89}, "sites": [["Y", "4c", 0.0754, 0, 0.3988], ["Y", "4c", 0.0762, 0.3556, 0.2574], ["Y", "4c", 0.1727, 0.6014, 0.7425], ["Y", "4c", 0.1774, 0.7493, 0.1068], ["Bi", "2a", 0, 0.0539, 0], ["Bi", "4c", 0.2493, 0.4252, 0.1231], ["Sb", "2b", 0, 0.2996, 0.5], ["Sb", "4c", 0.124, 0.6779, 0.3734]], "relaxed_in": "r²SCAN+rVV10", "starting_structure": "a guess, made by putting other elements into another crystal's structure, and relaxing or resizing it with learned potentials"}, "ground_state": {"method": "r²SCAN+rVV10", "program": "our DFT code", "energy_above_hull_meV_per_atom": 46, "magnetic_order": "ferromagnetic"}, "run_times": {"this_property": ["Our DFT code, r²SCAN+rVV10 single point with Bader charges (14 atoms, 6×6×6 k-mesh, spin-polarised): 90 s on 16 vCPUs (AMD EPYC)."]}}